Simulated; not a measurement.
{"formula": "La3Rh9Sn3Si2", "space_group": "P-62m", "property": "Bader charges", "method": {"name": "r²SCAN, with Bader's analysis of the density", "program": "our DFT code", "known_error": "In our tests on over 100 crystals, our DFT code's and VASP's mean charges of an element differed by 0.01 e in the median, and by about 0.3 e at most, in perchlorates, where our DFT code's match a calculation with all the electrons."}, "notes": ["Sites are numbered by element in the order of the structure's list, and are given only where an element's atoms differ by 0.05 e or more.", "A Bader charge is not an oxidation state: in a salt it's usually smaller, and in an alloy it also counts how the atoms share the space.", "Our own script averages the atoms' charges, and gives any maximum of the density on a bond between two like atoms of a non-metal or metalloid to those atoms.", "Electrons between the atoms, as in an electride, count as an atom's unless the density has a maximum there.", "The values leave out spin–orbit coupling."], "structure": {"cell": {"a": 9.983, "c": 3.514}, "sites": [["La", "3f", 0.3954, 0, 0], ["Rh", "3g", 0.1581, 0, 0.5], ["Rh", "6k", 0.1868, 0.7022, 0.5], ["Sn", "3f", 0.7576, 0, 0], ["Si", "2c", "1/3", "2/3", 0]], "relaxed_in": "r²SCAN", "starting_structure": "a guess, made by putting other elements into another crystal's structure, and relaxing or resizing it with learned potentials"}, "values": {"mean_charges_e": {"La": 1.47, "Rh": -0.76, "Sn": 0.41, "Si": 0.59}, "charges_of_unlike_sites_e": {"Rh1": -0.64, "Rh2": -0.82}, "mean_basin_volumes_Å3": {"La": 19.1, "Rh": 18.8, "Sn": 18.1, "Si": 11.2}}, "ground_state": {"method": "r²SCAN", "program": "our DFT code", "energy_above_hull_meV_per_atom": 20, "magnetic_order": "none"}, "run_times": {"this_property": ["Our DFT code, r²SCAN single point with Bader charges (17 atoms, 350 k-points): 80 s on 4 vCPUs (AMD EPYC)."]}}